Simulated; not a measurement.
{"material": "P6₃mc ZnO(10-10) on C2/c LiTa₃O₈(010)", "family": "junctions of semiconductors and insulators", "design": {"substrate": "LiTa3O8", "film": "ZnO", "fit": 1}, "method": "One abrupt interface between two stoichiometric slabs in vacuum, at 0 K, with the film strained to the substrate. Indices are on the axes of each space group's standard setting. Each crystal was relaxed beforehand in r²SCAN+rVV10 in VASP. The learned potential PET-MAD ranked its faces and endings, and with D3 chose the arrangement, and but for magnetic metals and some other magnets set the film's thinning and inner displacements and each slab's far face, which DFT holds as they are. r²SCAN+rVV10 in our DFT code (PAW, 480 eV, dipole correction) relaxed up to 6 Å on each side of the interface, and the same atoms of each slab alone, for up to three pairs of endings. The values are those of the pair with the highest work of separation less the cost of its two cuts, which is the potential's less what the bare slabs gain in DFT. Band edges are those of the unstrained bulk crystals in HSE06, plus any spin–orbit shift from r²SCAN in VASP, lined up by the atoms' potentials in each slab's middle, and followed to the interface along any field there.", "check_against_measurements": {"summary": "The valence offsets were compared with published measurements on 103 pairs, whatever face was measured, and the conduction offsets on 40, many of them derived from measured gaps. They were 0.91 and 0.93 eV off (root mean square). Half of the valence offsets were within 0.38 eV, but 19 missed by over 1 eV, and the worst by 3.9 eV. Sorted afterwards, those with a face that is said to be made neutral by a partly filled plane, or with a warning of a field, did no better than predicting no change, and those with a gap of over 6 eV were about 1.2 eV off. The work and the dipole are unchecked. About a fifth of the library was added after this comparison: most of its magnets, ordered alloys and semimetals, every crystal of over 24 atoms, and those with Pr, Nd or a noble gas.", "properties": {"valence offset": {"bar": "missed, with a mean error in a change of 0.92 eV, against a bar of 0.35 and 1.76 for predicting no change", "least_change_taken_as_resolved": "0.95 eV"}, "conduction offset": {"bar": "missed, with a mean error in a change of 0.70 eV, against a bar of 0.35 and 1.42 for predicting no change", "least_change_taken_as_resolved": "0.95 eV"}}}, "warnings": ["Nothing tests how far the two crystals would react in time, or whether this interface could be grown. Other faces, endings or oxygen contents can give very different values."], "substrate": {"formula": "LiTa3O8", "space_group": "C2/c", "lattice_lengths_A": [9.385, 11.5, 5.027], "face": "(010)", "cells_in_the_ending": 1, "outer_planes_before_relaxing": "O₄, LiTa at 0.4 Å, Ta₂O₂ at 1.4 Å, O₂ at 1.7 Å", "on_the_relaxed_bare_face": "each element's outermost atom lies at a depth of 0.0 Å for O, 0.4 Å for Li and 0.9 Å for Ta", "hse06_gap_eV": 4.91, "r2scan_rvv10_gap_without_spin_orbit_coupling_eV": 3.9, "spin_orbit_coupling_included": true, "bare_ionisation_energy_eV": 8.93, "bare_electron_affinity_eV": 4.03}, "film": {"formula": "ZnO", "space_group": "P6_3mc", "lattice_lengths_A": [3.232, 3.232, 5.202], "face": "(10-10)", "cells_in_the_ending": 1, "outer_planes_before_relaxing": "ZnO, ZnO at 0.9 Å, ZnO at 2.8 Å", "on_the_relaxed_bare_face": "each element's outermost atom lies at a depth of 0.0 Å for O and 0.3 Å for Zn", "note": "The lattice lengths are the unstrained crystal's, and the bare levels the strained film's.", "hse06_gap_eV": 2.52, "r2scan_rvv10_gap_without_spin_orbit_coupling_eV": 1.19, "spin_orbit_coupling_included": true, "bare_ionisation_energy_eV": 7.17, "bare_electron_affinity_eV": 4.65}, "fit": "3 cells of ZnO(10-10) on 1 of LiTa₃O₈(010), with [0001] along [001], in 47.2 Å² and 192 atoms; the film is strained by −2.6% and −3.9% in the plane and +3.9% along its normal", "values": {"valence_offset_eV": 1.27, "conduction_offset_eV": -1.12, "work_of_separation_J_per_m2": 2.07, "shortest_distance_across_A": 1.98, "interface_dipole_eV": -0.49, "alignment": "straddling (type I), with the lower conduction edge in ZnO and the higher valence edge in ZnO"}, "standard_errors": {}, "definitions": {"valence_offset_eV": "The film's valence edge less the substrate's.", "conduction_offset_eV": "The film's conduction edge less the substrate's.", "work_of_separation_J_per_m2": "The energy to part the interface into two relaxed slabs, with the film still strained.", "shortest_distance_across_A": "The shortest distance between an atom of the substrate and one of the film.", "interface_dipole_eV": "How far joining raises the film's levels against the substrate's, from where a common vacuum level puts them."}, "search": ["the learned potential PET-MAD, with D3's dispersion, relaxed 32 placings, and has a work of separation of 2.03 J/m² for this one", "LiTa₃O₈ ends, before relaxing and in one cell of its face, in O₄, LiTa at 0.4 Å, Ta₂O₂ at 1.4 Å, O₂ at 1.7 Å", "ZnO ends, before relaxing and in one cell of its face, in ZnO, ZnO at 0.9 Å, ZnO at 2.8 Å"], "other_endings": [], "bonding": "shortest distance across 1.98 Å (Zn–O, the film's atom first); contacts within 1.17 times their covalent radii and 0.7 Å of both atoms' shortest: Zn–O 8.5 per nm² at 1.98–2.14 Å, O–Li 2.1 per nm² at 1.99 Å, O–Ta 4.2 per nm² at 2.05–2.14 Å", "structure": {"cell_A": [[5.027, 0.0, 0.0], [-0.126, 9.384, 0.0], [0.0, 0.0, 60.48]], "symbols": "O O O O Ta Li Ta Ta O O O O O O O O Ta Ta Li Ta O O O O O O O O Ta Li Ta Ta O O O O O O O O Ta Ta Li Ta O O O O O O O O Ta Li Ta Ta O O O O O O O O Ta Ta Li Ta O O O O O O O O Ta Li Ta Ta O O O O O O O O Ta Ta Li Ta O O O O Zn O Zn O Zn O Zn O Zn O Zn O Zn O Zn O Zn O Zn O Zn O Zn O Zn O Zn O Zn O Zn O Zn O Zn O Zn O Zn O Zn O Zn O Zn O Zn O Zn O Zn O Zn O Zn O Zn O Zn O Zn O Zn O Zn O Zn O Zn O Zn O Zn O Zn O Zn O Zn O Zn O Zn O Zn O Zn O Zn O Zn O Zn O Zn O", "substrate_atoms": 96, "positions_from_the_learned_potential_A": [[0.41, 5.91, 7.9], [1.97, 3.48, 7.9], [2.35, 8.29, 7.99], [0.04, 1.09, 7.99], [3.64, 9.38, 8.78], [3.71, 4.69, 8.34], [1.27, 6.87, 9.08], [1.11, 2.51, 9.08], [4.74, 8.11, 9.58], [2.67, 1.28, 9.58], [2.91, 6.03, 9.57], [4.5, 3.36, 9.57], [1.99, 3.36, 10.72], [0.4, 6.02, 10.72], [0.17, 1.16, 10.83], [2.22, 8.23, 10.83], [3.63, 2.51, 11.17], [3.79, 6.87, 11.16], [1.2, 4.69, 11.96], [1.13, 9.38, 12.04], [2.81, 1.16, 12.27], [4.6, 8.22, 12.26], [4.47, 3.63, 12.4], [2.95, 5.76, 12.39], [0.49, 1.09, 13.6], [1.89, 8.29, 13.6], [2.08, 3.6, 13.81], [0.3, 5.79, 13.81], [3.71, 4.69, 13.92], [3.77, 0.0, 14.05], [1.21, 2.25, 14.88], [1.18, 7.13, 14.88], [4.57, 3.44, 15.16], [2.84, 5.94, 15.16], [2.83, 1.35, 15.3], [4.58, 8.03, 15.3], [2.07, 8.03, 16.45], [0.32, 1.35, 16.45], [0.33, 5.94, 16.59], [2.06, 3.44, 16.59], [3.69, 7.13, 16.87], [3.72, 2.25, 16.87], [1.26, 0.0, 17.7], [1.19, 4.69, 17.83], [2.82, 5.79, 17.94], [4.6, 3.6, 17.94], [4.41, 8.29, 18.15], [3.01, 1.09, 18.15], [0.43, 5.79, 19.35], [1.96, 3.6, 19.35], [2.02, 8.29, 19.56], [0.37, 1.1, 19.56], [3.77, 0.0, 19.67], [3.71, 4.69, 19.8], [1.15, 6.95, 20.63], [1.24, 2.44, 20.63], [4.51, 8.14, 20.91], [2.91, 1.25, 20.91], [2.77, 6.04, 21.05], [4.65, 3.34, 21.05], [2.13, 3.34, 22.2], [0.25, 6.04, 22.2], [0.39, 1.25, 22.34], [1.99, 8.14, 22.34], [3.75, 2.44, 22.62], [3.66, 6.95, 22.62], [1.19, 4.69, 23.45], [1.26, 0.0, 23.58], [2.88, 1.1, 23.69], [4.53, 8.29, 23.69], [4.47, 3.6, 23.9], [2.94, 5.79, 23.9], [0.48, 1.09, 25.11], [1.9, 8.29, 25.12], [2.09, 3.59, 25.32], [0.31, 5.78, 25.33], [3.71, 4.7, 25.42], [3.65, 9.36, 25.53], [1.19, 2.26, 26.37], [1.2, 7.13, 26.39], [4.59, 3.46, 26.66], [2.83, 5.92, 26.65], [2.82, 1.36, 26.78], [4.59, 8.0, 26.8], [2.04, 8.0, 27.97], [0.35, 1.37, 27.95], [0.36, 5.89, 28.21], [2.02, 3.48, 28.18], [3.7, 7.14, 28.37], [3.72, 2.25, 28.3], [1.04, 9.31, 29.25], [1.14, 4.64, 29.45], [2.9, 5.72, 29.45], [4.5, 3.62, 29.5], [4.32, 8.24, 29.65], [3.06, 1.26, 29.65], [0.57, 6.07, 52.24], [3.8, 6.09, 52.58], [3.26, 7.64, 51.62], [1.31, 7.65, 51.48], [0.74, 7.64, 49.59], [3.81, 7.65, 49.68], [3.3, 6.07, 48.64], [1.33, 6.08, 48.6], [0.77, 6.07, 46.75], [3.83, 6.08, 46.76], [3.26, 7.63, 45.72], [1.3, 7.65, 45.71], [0.75, 7.64, 43.84], [3.81, 7.64, 43.85], [3.28, 6.07, 42.81], [1.32, 6.08, 42.8], [0.77, 6.07, 40.93], [3.83, 6.08, 40.94], [3.26, 7.63, 39.91], [1.3, 7.65, 39.89], [0.75, 7.64, 38.02], [3.81, 7.64, 38.03], [3.28, 6.07, 37.0], [1.32, 6.08, 36.99], [0.75, 6.13, 35.13], [3.81, 6.1, 35.15], [3.28, 4.49, 34.21], [1.33, 4.52, 34.2], [0.68, 7.65, 32.07], [3.75, 7.6, 32.26], [3.13, 6.04, 31.39], [1.03, 5.87, 31.1], [0.53, 9.2, 52.24], [3.75, 9.21, 52.58], [3.34, 1.39, 51.62], [1.4, 1.4, 51.48], [0.82, 1.38, 49.59], [3.9, 1.39, 49.68], [3.26, 9.2, 48.64], [1.29, 9.21, 48.6], [0.73, 9.2, 46.75], [3.79, 9.21, 46.76], [3.35, 1.38, 45.72], [1.38, 1.39, 45.71], [0.83, 1.38, 43.84], [3.89, 1.39, 43.85], [3.24, 9.2, 42.81], [1.28, 9.21, 42.8], [0.73, 9.2, 40.93], [3.79, 9.21, 40.94], [3.35, 1.38, 39.91], [1.38, 1.39, 39.89], [0.83, 1.38, 38.02], [3.89, 1.39, 38.03], [3.24, 9.2, 37.0], [1.28, 9.21, 36.99], [0.76, 9.22, 35.06], [3.81, 9.21, 35.14], [3.22, 7.66, 34.11], [1.26, 7.63, 34.01], [0.99, 1.43, 32.04], [4.06, 1.4, 32.22], [3.32, 9.21, 31.11], [1.37, 9.18, 31.21], [0.61, 2.95, 52.24], [3.84, 2.96, 52.58], [3.3, 4.51, 51.62], [1.36, 4.52, 51.48], [0.78, 4.51, 49.59], [3.85, 4.52, 49.68], [3.34, 2.95, 48.64], [1.38, 2.96, 48.6], [0.81, 2.94, 46.75], [3.87, 2.95, 46.76], [3.3, 4.51, 45.72], [1.34, 4.52, 45.71], [0.79, 4.51, 43.84], [3.85, 4.52, 43.85], [3.33, 2.94, 42.81], [1.36, 2.95, 42.8], [0.81, 2.94, 40.93], [3.87, 2.95, 40.94], [3.3, 4.51, 39.91], [1.34, 4.52, 39.89], [0.79, 4.51, 38.02], [3.85, 4.52, 38.03], [3.33, 2.94, 37.0], [1.36, 2.95, 36.99], [0.83, 2.87, 35.13], [3.89, 2.92, 35.15], [3.41, 1.37, 34.05], [1.44, 1.41, 34.0], [0.71, 4.45, 32.43], [3.79, 4.49, 32.34], [3.43, 2.91, 31.21], [1.5, 3.25, 31.06]], "relaxed_positions_A": [[0.41, 5.91, 7.9], [1.97, 3.48, 7.9], [2.35, 8.29, 7.99], [0.04, 1.09, 7.99], [3.64, 9.38, 8.78], [3.71, 4.69, 8.34], [1.27, 6.87, 9.08], [1.11, 2.51, 9.08], [4.74, 8.11, 9.58], [2.67, 1.28, 9.58], [2.91, 6.03, 9.57], [4.5, 3.36, 9.57], [1.99, 3.36, 10.72], [0.4, 6.02, 10.72], [0.17, 1.16, 10.83], [2.22, 8.23, 10.83], [3.63, 2.51, 11.17], [3.79, 6.87, 11.16], [1.2, 4.69, 11.96], [1.13, 9.38, 12.04], [2.81, 1.16, 12.27], [4.6, 8.22, 12.26], [4.47, 3.63, 12.4], [2.95, 5.76, 12.39], [0.49, 1.09, 13.6], [1.89, 8.29, 13.6], [2.08, 3.6, 13.81], [0.3, 5.79, 13.81], [3.71, 4.69, 13.92], [3.77, 0.0, 14.05], [1.21, 2.25, 14.88], [1.18, 7.13, 14.88], [4.57, 3.44, 15.16], [2.84, 5.94, 15.16], [2.83, 1.35, 15.3], [4.58, 8.03, 15.3], [2.07, 8.03, 16.45], [0.32, 1.35, 16.45], [0.33, 5.94, 16.59], [2.06, 3.44, 16.59], [3.69, 7.13, 16.87], [3.72, 2.25, 16.87], [1.26, 0.0, 17.7], [1.19, 4.69, 17.83], [2.82, 5.79, 17.94], [4.6, 3.6, 17.94], [4.41, 8.29, 18.15], [3.01, 1.09, 18.15], [0.43, 5.79, 19.35], [1.96, 3.6, 19.35], [2.02, 8.29, 19.56], [0.37, 1.1, 19.56], [3.77, 0.0, 19.67], [3.71, 4.69, 19.8], [1.15, 6.95, 20.63], [1.24, 2.44, 20.63], [4.51, 8.14, 20.91], [2.91, 1.25, 20.91], [2.77, 6.04, 21.05], [4.65, 3.34, 21.05], [2.13, 3.34, 22.2], [0.25, 6.04, 22.2], [0.39, 1.25, 22.34], [1.99, 8.14, 22.34], [3.75, 2.44, 22.62], [3.66, 6.95, 22.62], [1.19, 4.69, 23.45], [1.26, 0.0, 23.58], [2.88, 1.1, 23.69], [4.53, 8.29, 23.69], [4.47, 3.6, 23.9], [2.94, 5.79, 23.9], [0.49, 1.1, 25.11], [1.89, 8.29, 25.12], [2.09, 3.59, 25.33], [0.31, 5.79, 25.34], [3.71, 4.71, 25.43], [3.65, 9.37, 25.53], [1.19, 2.26, 26.38], [1.2, 7.13, 26.4], [4.58, 3.46, 26.66], [2.84, 5.92, 26.66], [2.82, 1.36, 26.78], [4.59, 8.01, 26.81], [2.04, 8.0, 27.99], [0.35, 1.37, 27.96], [0.35, 5.89, 28.22], [2.03, 3.49, 28.18], [3.71, 7.13, 28.38], [3.71, 2.25, 28.31], [1.05, 9.31, 29.26], [1.15, 4.64, 29.47], [2.9, 5.72, 29.46], [4.5, 3.62, 29.51], [4.33, 8.25, 29.66], [3.07, 1.26, 29.66], [0.57, 6.07, 52.26], [3.8, 6.09, 52.6], [3.26, 7.64, 51.64], [1.31, 7.65, 51.49], [0.74, 7.64, 49.61], [3.81, 7.65, 49.69], [3.3, 6.07, 48.66], [1.33, 6.08, 48.62], [0.77, 6.07, 46.76], [3.83, 6.08, 46.77], [3.26, 7.63, 45.73], [1.3, 7.65, 45.72], [0.75, 7.63, 43.85], [3.81, 7.64, 43.86], [3.28, 6.07, 42.83], [1.32, 6.08, 42.82], [0.77, 6.07, 40.95], [3.83, 6.08, 40.96], [3.26, 7.63, 39.92], [1.3, 7.65, 39.91], [0.75, 7.63, 38.04], [3.81, 7.64, 38.05], [3.28, 6.07, 37.01], [1.32, 6.08, 37.0], [0.74, 6.13, 35.15], [3.81, 6.1, 35.16], [3.28, 4.49, 34.23], [1.33, 4.52, 34.22], [0.68, 7.65, 32.09], [3.75, 7.6, 32.27], [3.12, 6.04, 31.4], [1.02, 5.87, 31.11], [0.53, 9.2, 52.26], [3.75, 9.21, 52.6], [3.34, 1.39, 51.64], [1.4, 1.39, 51.49], [0.82, 1.38, 49.61], [3.9, 1.39, 49.69], [3.26, 9.2, 48.66], [1.29, 9.21, 48.62], [0.73, 9.2, 46.76], [3.79, 9.21, 46.77], [3.35, 1.38, 45.73], [1.38, 1.39, 45.72], [0.83, 1.38, 43.85], [3.89, 1.39, 43.86], [3.24, 9.2, 42.83], [1.28, 9.21, 42.82], [0.73, 9.2, 40.95], [3.79, 9.21, 40.96], [3.35, 1.38, 39.92], [1.38, 1.39, 39.91], [0.83, 1.38, 38.04], [3.89, 1.39, 38.05], [3.24, 9.2, 37.01], [1.28, 9.21, 37.0], [0.76, 9.22, 35.08], [3.81, 9.21, 35.15], [3.22, 7.66, 34.13], [1.25, 7.63, 34.02], [0.99, 1.43, 32.06], [4.06, 1.4, 32.23], [3.32, 9.21, 31.13], [1.37, 9.18, 31.23], [0.61, 2.95, 52.26], [3.84, 2.96, 52.6], [3.3, 4.51, 51.64], [1.36, 4.52, 51.49], [0.78, 4.51, 49.61], [3.85, 4.52, 49.69], [3.34, 2.95, 48.66], [1.38, 2.96, 48.62], [0.81, 2.94, 46.76], [3.87, 2.95, 46.77], [3.3, 4.51, 45.73], [1.34, 4.52, 45.72], [0.79, 4.51, 43.85], [3.85, 4.52, 43.86], [3.33, 2.94, 42.83], [1.36, 2.95, 42.82], [0.81, 2.94, 40.95], [3.87, 2.95, 40.96], [3.3, 4.51, 39.92], [1.34, 4.52, 39.91], [0.79, 4.51, 38.04], [3.85, 4.52, 38.05], [3.33, 2.94, 37.01], [1.36, 2.95, 37.0], [0.83, 2.87, 35.15], [3.9, 2.91, 35.16], [3.41, 1.36, 34.06], [1.44, 1.41, 34.01], [0.7, 4.45, 32.44], [3.79, 4.49, 32.35], [3.43, 2.91, 31.22], [1.5, 3.25, 31.06]], "largest_force_eV_per_A": 0.013}, "run_times": ["structure search with the learned potential PET-MAD and D3 (192 atoms): 613 s on 16 vCPUs (AMD EPYC).", "r²SCAN+rVV10 potentials and edges of a bulk crystal in our DFT code, 2 runs (4 to 24 atoms): 4 to 10 s each on 16 vCPUs (AMD EPYC).", "HSE06 band edges of a bulk crystal in our DFT code (24 atoms): 12 s on 60 vCPUs (AMD EPYC).", "HSE06 band edges of a bulk crystal in our DFT code (4 atoms): 13 s on 16 vCPUs (Intel Xeon).", "r²SCAN+rVV10 relaxation of a slab in our DFT code, 3 runs (96 to 192 atoms): 56 to 603 s each on 16 vCPUs (Intel Xeon).", "r²SCAN+rVV10 single point of a slab in our DFT code, 3 runs (96 to 192 atoms): 56 to 332 s each on 16 vCPUs (Intel Xeon)."]}